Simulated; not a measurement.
{"formula": "Ba9Ge3N2", "space_group": "P-3m1", "property": "Bader charges", "method": {"name": "r²SCAN, with Bader's analysis of the density", "program": "our DFT code", "known_error": "In our tests on over 100 crystals, our DFT code's and VASP's mean charges of an element differed by 0.01 e in the median, and by about 0.3 e at most, in perchlorates, where our DFT code's match a calculation with all the electrons."}, "notes": ["Sites are numbered by element in the order of the structure's list, and are given only where an element's atoms differ by 0.05 e or more.", "A Bader charge is not an oxidation state: in a salt it's usually smaller, and in an alloy it also counts how the atoms share the space.", "Our own script averages the atoms' charges, and gives any maximum of the density on a bond between two like atoms of a non-metal or metalloid to those atoms.", "Electrons between the atoms, as in an electride, count as an atom's unless the density has a maximum there."], "caution": "The crystal's structure or ground state is in some doubt; see the notes after the results.", "values": {"mean_charges_e": {"Ba": 1.11, "Ge": -2.14, "N": -1.77}, "charges_of_unlike_sites_e": {"Ba1": 1.19, "Ba2": 1.06}, "mean_basin_volumes_Å3": {"Ba": 31.1, "Ge": 54.1, "N": 17.1}}, "structure": {"cell": {"a": 7.638, "c": 9.426}, "sites": [["Ba", "3e", 0.5, 0, 0], ["Ba", "6i", 0.1721, 0.8279, 0.3263], ["Ge", "1a", 0, 0, 0], ["Ge", "2d", "1/3", "2/3", 0.6651], ["N", "2d", "1/3", "2/3", 0.1857]], "relaxed_in": "r²SCAN", "starting_structure": "a guess, made by putting other elements into a known structure and scaling its cell"}, "ground_state": {"method": "r²SCAN", "program": "our DFT code", "energy_above_hull_meV_per_atom": 56, "magnetic_order": "none"}, "notes_on_the_results": {"notes": ["The remaining notes are on the crystal's structure and ground state.", "The ground state's bands, in r²SCAN, touch or overlap only slightly, and that functional can close a real gap."]}, "run_times": {"this_property": ["Our DFT code, r²SCAN single point with Bader charges (14 atoms, 243 k-points): 15 s on 16 vCPUs (AMD EPYC)."]}}